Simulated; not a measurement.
{"reaction": "Si(OCH3)3(CH2CH2CH3) + cyclo[OSiH2OSiH2OSiH2OSiH2] → Si(OCH3)2(CH2CH2CH3)(OSiH2OSiH2OSiH2OSiH2OCH3)", "site": "cyclo[OSiH2OSiH2OSiH2OSiH2] stands for a siloxane ring of four Si. The surface is silica.", "what": "Exchange, which opens the ring. It breaks Si–O and Si–O, and makes Si–O and Si–O.", "about": "In area-selective deposition, unwanted growth often starts at a few sites or flaws of the surface that should stay bare. This is one first reaction at such a site, of a precursor, a fragment of one, an inhibitor, a co-reactant or a by-product. The second reactant is a small molecule that stands for one site of a surface, and its other groups only cap the bonds that would go on into the solid. It's free in the gas, so it lacks the solid's stiffness, crowding and neighbouring sites, and a cap that bends round and binds can set a value or a trend. Each molecule is taken as a monomer, though some dimerise, as many of Al's do. The entropies and rates are those of two free molecules, so they don't give a chance of sticking to a surface. The reaction was listed by rule, so the same pair may react faster in another way, and its molecules may never have been made. A complex may be held by a cap, and needn't be the lowest. Formulas show which atoms were joined at the start, and no multiple bonds.", "method": {"program": "PySCF 2.15.1, in Gaussian basis sets with density fitting. Elements beyond Kr have scalar-relativistic core potentials, and lighter ones no relativity.", "search": "The learned potential OrbMol-v2 searched each molecule's shapes, conformers and spins. It sought the path from random guesses with the bonds half made, and by drawing the free molecules together, and followed each saddle down on both sides. Isomers of one complex are taken to interconvert freely.", "structures": "The lowest few forms of each molecule and the lowest path's saddles were relaxed in ωB97X-D3(BJ), in def2-TZVP with def2-SVP on C and H. So were that path's intermediates, and the reactants' complex and the deepest one where the potential binds them by over 34 kJ/mol, in one whole spin. That functional also gave the harmonic vibrations (by finite differences), the dipoles, the Mayer bond orders and the Hirshfeld charges, whose free atoms are spherical, spin-restricted Hartree–Fock ones.", "energies": "Single points on those structures in def2-TZVPD, with no counterpoise correction. ωB97M-V is the main method, and each molecule has the spin that is lowest in it. Open shells are unrestricted, and so is a singlet saddle, pair's complex or molecule with a partly filled d shell, where ωB97X-D3(BJ) finds that lower. Those states were tested for stability only in that functional, from which the others start. The d⁰ molecules of Cr, Ru and Os were tested too, unless a doubt says otherwise, but are taken as open shells only where all four functionals prefer that by 8 kJ/mol or more, since exact exchange favours it. Other singlet molecules are restricted and untested. r²SCAN has no exact exchange, and usually puts barriers too low. Spin–orbit coupling is left out, but for the levels of free O, OH and halogen atoms, which are from separate first-order PBE0 runs in our DFT code.", "thermal_terms": "Ideal gases at 1 bar, of rigid rotors with unscaled harmonic vibrations, each in one conformer. The entropy of modes under about 100 cm⁻¹ is damped by Grimme's formula. All the methods share these terms.", "rates": "Transition-state theory from the free reactants over each saddle, with Eckart's tunnelling. That is in series with their meeting, as hard spheres 5 Å across, and with the products' parting, by detailed balance with such a meeting (or for a single product, with its falling apart at kT/h). They're forward rates, in the limit of high pressure, with any complex in a steady state. An error of 10 kJ/mol changes one eightfold at 300 °C. The shared entropies' error can be tenfold too, and isn't in the spread."}, "known_errors": ["Against measurements on small molecules, ωB97M-V missed three of our five marks. Its reaction enthalpies are off by 7 kJ/mol on average (8%) in 27 cases with no transition metal, which passed, and by 20 (24%) in 14 with one, which missed. Its 16 rates of abstraction are off threefold on average, which passed. Its 12 other rates are off twentyfold, and their changes between like cases by 106%, which missed. The worst are its only two of transition metals: Ti(NMe2)4 with NH3 is ten million times too slow, for no known reason, and Fe(CO)4 with H2, which changes spin, 20,000 times too fast. Its 20 activation energies are off by 7 kJ/mol (42%), which missed. In that order CCSD(T), which lacks that Ti case, is off by 6%, 16%, elevenfold, eightfold and 21%. Four more cases have no calculated rate. Nearly all the rates are of silanes and germanes, and none is of Mo, W, Ru, Rh or Ir, nor of an exchange between centres, a silylation, an addition to an oxo or a transfer of O.", "In 47 random cases with a rate, most of them small, a separate search from other random starts gave one over ten times higher in 1 (2%), by 300,000 times, and over ten times lower in 2.", "DFT refines only the potential's lowest saddle for a stage, unless that fails. ", "No site's model was checked against a measurement on a surface. So a small difference between two sites may be chance."], "molecules": {"Si(OCH3)3(CH2CH2CH3)": {"spin": "singlet", "reacting_bonds": ["Si–O 1.64 Å, order 1.21"], "charges_e": ["Si +0.51"], "dipole_D": 1.36, "symmetry_number": 1}, "cyclo[OSiH2OSiH2OSiH2OSiH2]": {"spin": "singlet", "reacting_bonds": ["Si–O 1.63 Å, order 1.12"], "charges_e": ["Si +0.50"], "dipole_D": 0.0, "symmetry_number": 4}, "Si(OCH3)2(CH2CH2CH3)(OSiH2OSiH2OSiH2OSiH2OCH3)": {"spin": "singlet", "reacting_bonds": ["Si–O 1.62 Å, order 1.13", "Si–O 1.64 Å, order 1.18"], "charges_e": ["Si +0.53", "Si +0.44"], "dipole_D": 1.14, "symmetry_number": 1}}, "the_parted_bond_in_the_product": "Si–O 5.54 Å, order 0.00", "reaction_enthalpy_at_298_K_kJ_mol": {"ωB97M-V": -39.7, "PW6B95-D3(BJ)": -43.1, "PBE0-D3(BJ)": -38.3, "r²SCAN-D4": -36.6, "range": "6.5 kJ/mol, 16% of their mean size", "signs": "agree"}, "of_which_zero_point_kJ_mol": 4.4, "reaction_entropy_at_298_K_J_mol_K": -188.4, "ωB97M-V_reaction_free_energy_at_1_bar_kJ_mol": {"100 °C": 31.6, "200 °C": 51.6, "300 °C": 71.6, "400 °C": 91.5}, "paths": [{"whole_spin": "singlet", "tries": 296, "path": "The lowest found. A lower one may exist.", "stages": [{"saddle_between": "the reactants' complex and the product, by descents in DFT", "imaginary_mode_cm-1": "58i", "enthalpy_over_the_free_reactants_at_298_K_kJ_mol": {"ωB97M-V": 71.6, "PW6B95-D3(BJ)": 66.4, "PBE0-D3(BJ)": 74.3, "r²SCAN-D4": 77.1, "range": "10.7 kJ/mol, 15% of their mean size", "signs": "agree"}, "of_which_zero_point_kJ_mol": 10.7, "entropy_at_298_K_J_mol_K": -243.7, "parting": ["Si–O 1.93 Å, order 0.57", "Si–O 2.02 Å, order 0.48"], "forming": ["Si–O 1.78 Å, order 0.74", "Si–O 1.74 Å, order 0.82"], "charge_on_the_first_reactants_atoms_e": 0.1, "structure_Å": "C 0.00 0.00 0.00; H 0.73 -0.82 0.12; H -0.73 -0.08 0.82; H 0.54 0.95 0.13; C -0.69 -0.08 -1.36; H -1.38 0.77 -1.48; H 0.06 0.04 -2.15; C -1.45 -1.40 -1.58; H -0.77 -2.24 -1.38; H -2.24 -1.49 -0.82; Si -2.20 -1.57 -3.31; O -2.87 -3.06 -3.52; C -4.10 -3.44 -2.93; H -4.04 -3.45 -1.83; H -4.92 -2.76 -3.22; H -4.35 -4.45 -3.27; O -3.45 -0.45 -3.14; C -4.13 -0.10 -1.96; H -5.01 0.51 -2.24; H -4.49 -0.98 -1.40; H -3.51 0.51 -1.29; O -2.27 -0.96 -5.14; C -3.43 -0.43 -5.78; H -4.29 -1.08 -5.56; H -3.25 -0.39 -6.86; H -3.63 0.58 -5.39; O 1.69 -2.10 -2.66; Si 0.60 -2.93 -3.54; H 1.25 -3.45 -4.76; H 0.06 -4.02 -2.70; O -0.62 -1.93 -4.04; Si -0.84 -1.47 -5.99; H -1.33 -0.96 -7.32; H -0.66 -2.91 -6.25; O 0.55 -0.59 -5.86; Si 1.08 0.70 -5.03; H -0.07 1.37 -4.38; H 1.79 1.62 -5.95; O 2.15 0.26 -3.87; Si 2.75 -0.88 -2.88; H 3.02 -0.26 -1.56; H 3.99 -1.42 -3.48"}], "lowest_complexes_found": [{"what": "the reactants' complex", "enthalpy_over_the_free_reactants_at_298_K_kJ_mol": {"ωB97M-V": -46.9, "PW6B95-D3(BJ)": -49.5, "PBE0-D3(BJ)": -40.2, "r²SCAN-D4": -41.6, "range": "9.3 kJ/mol, 21% of their mean size", "signs": "agree"}, "entropy_at_298_K_J_mol_K": -209.3, "parting": ["Si–O 1.65 Å, order 1.11", "Si–O 1.63 Å, order 1.12"], "forming": ["Si–O 3.58 Å, order 0.00", "Si–O 3.05 Å, order 0.02"], "charge_on_the_first_reactants_atoms_e": 0.14}]}], "rates": {"°C": [100, 200, 300, 400], "log10_rate_constant_cm3_per_molecule_and_s": {"ωB97M-V": [-29.0, -26.6, -25.0, -23.8], "PW6B95-D3(BJ)": [-28.3, -26.1, -24.5, -23.4], "PBE0-D3(BJ)": [-29.4, -26.9, -25.2, -24.0], "r²SCAN-D4": [-29.8, -27.2, -25.5, -24.2], "range": [1.5, 1.1, 1.0, 0.8]}, "ωB97M-V_log10_chance_per_collision": [-19.4, -17.0, -15.5, -14.3], "ωB97M-V_limited_at_300_°C_by": "a saddle", "ωB97M-V_tunnelling_factor_at_the_highest_saddle": [1.0, 1.0, 1.0, 1.0]}, "run_times": ["search over shapes, conformers and spins, with the learned potential OrbMol-v2, 2 runs (26 to 42 atoms): 118 to 394 s each on 16 vCPUs (AMD EPYC, Intel Xeon).", "ωB97X-D3(BJ) relaxations and vibrations, and single points in four functionals, in PySCF (26 atoms): 1,726 s on 8 vCPUs (AMD EPYC).", "search over shapes, conformers and spins, with the learned potential OrbMol-v2 (16 atoms): 26 s on 4 vCPUs (Intel Xeon).", "ωB97X-D3(BJ) relaxations and vibrations, and single points in four functionals, in PySCF (16 atoms): 630 s on 16 vCPUs (AMD EPYC).", "ωB97X-D3(BJ) relaxations and vibrations, and single points in four functionals, in PySCF (42 atoms): 10,765 s on 32 vCPUs (AMD EPYC).", "search for a reaction's path, with the learned potential OrbMol-v2, 2 runs (42 atoms): 3,234 to 3,816 s each on 16 vCPUs (AMD EPYC, Intel Xeon).", "ωB97X-D3(BJ) saddle search and vibrations, and single points in four functionals, in PySCF (42 atoms): 22,927 s on 32 vCPUs (AMD EPYC).", "ωB97X-D3(BJ) relaxation of a complex, its vibrations, and single points in four functionals, in PySCF (42 atoms): 10,625 s on 32 vCPUs (AMD EPYC)."]}